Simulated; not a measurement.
{"formula": "Ti4VS8", "space_group": "C2/m", "property": "plasma frequency and Fermi velocity", "method": {"name": "r²SCAN", "program": "The DFT code and BoltzTraP2 26.3.1", "known_error": "In our tests on 28 metals, its plasma frequencies missed the measured ones by 13% in the median and were mostly too high, most of all in the magnets Fe and FeSn, at 1.7 and 2.6 times the measured."}, "notes": ["BoltzTraP2 interpolated the bands from 326 irreducible k-points. The sums over the Fermi surface are at 300 K, without spin–orbit coupling. The plasma frequency is Drude's, unscreened. All electrons are taken to have one mean free path λ, which isn't calculated. Correlations that make electrons heavier are left out.", "These are the figures of the magnetic order that is given, and can change much with that order.", "The remaining notes are on the crystal's structure and ground state.", "Without a U, r²SCAN can turn an insulating sulfide or selenide with moments into a metal, as r²SCAN did GaV₄S₈ in our tests, though most such metals had no gap in HSE06 either.", "r²SCAN can give a metal moments that are too large, or that the real one lacks, and can choose the wrong order."], "caution": "The crystal's structure or ground state is in some doubt; see the notes after the results.", "values": {"plasma_frequency_eV": 2.27, "rms_fermi_velocity_1e5_m_per_s": 3.0, "resistivity_times_mean_free_path_1e-16_ohm_m2": 29.3, "lowest_plasma_frequency_eV": 0.73, "highest_plasma_frequency_eV": 2.86, "resistivity_times_mean_free_path_along_best_axis_1e-16_ohm_m2": 18.4, "resistivity_times_mean_free_path_along_worst_axis_1e-16_ohm_m2": 238}, "structure": {"cell": {"a": 11.682, "b": 6.849, "c": 8.257, "beta": 134.31}, "sites": [["Ti", "4g", 0, 0.2616, 0], ["Ti", "4i", 0.2603, 0, 0.5078], ["V", "2c", 0, 0, 0.5], ["S", "4i", 0.0307, 0, 0.8267], ["S", "4i", 0.4578, 0, 0.1662], ["S", "8j", 0.2095, 0.2456, 0.6684]], "relaxed_in": "r²SCAN", "starting_structure": "a guess, made by putting other elements into another crystal's structure, and relaxing or resizing it with learned potentials"}, "ground_state": {"method": "r²SCAN", "program": "dft", "energy_above_hull_meV_per_atom": 0, "magnetic_order": "antiferromagnetic"}, "notes_on_the_results": {"notes": ["The plasma frequency is 2.86 eV normal to the ab plane, 2.60 along b and 0.73 along a, with a root mean square of 2.27. On their own k-mesh, these sums have 0.40 states per eV and atom at the Fermi level.", "The resistivity times λ is 18.4 × 10⁻¹⁶ Ω m² normal to the ab plane, 22.7 along b and 238 along a, with a harmonic mean of 29.3.", "The remaining notes are on the crystal's structure and ground state.", "Learned potentials relaxed some other structures of this formula and put them higher, and DFT didn't calculate them, so one may still be lower."]}, "run_times": {"this_property": ["r²SCAN single point with band energies, 5 runs (26 atoms, 180 k-points, spin-polarised): from 71 s (bands at 53 k-points) to 3.2 min (bands at 320 k-points) on 16 vCPUs (AMD EPYC), summing to 11 min.", "BoltzTraP2, band interpolation and Boltzmann transport, 3 runs (26 atoms, 22 bands): from 4 s (326 irreducible k-points) to 5 s (124 irreducible k-points) on 4 vCPUs (AMD EPYC), summing to 14 s.", "Together these used 3.1 vCPU-hours."]}}